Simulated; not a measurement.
{"series": "Adsorption of AcOH on bare TiO₂ and SrTiO₃", "what_changes": "the form and face", "about": "These values are gathered from the members' own records, and the series may have further members that aren't given here. A pair of members is compared in the methods that have both. The methods disagree on it if two put it in opposite orders, each by more than any stated margin, and it's otherwise too close to tell if one is within that margin. Signs are counted likewise. A percentage is null where the mean size is within the margin. Agreement between methods doesn't show that they're right.", "quantities": [{"quantity": "adsorption energy, in eV", "methods_and_checks": ["Plane-wave PAW DFT, with one adsorbate in a periodic slab's cell. A learned potential proposed the poses, r²SCAN+rVV10 relaxed the best, and the other functionals took its lowest structure, which they relaxed again on metals and left as it was elsewhere, so another form may be lower in them. Each value is for the lowest structure found in which the adsorbate stays whole, counted from the clean slab and the free adsorbate, and is negative for binding. A member that reacted in every start, or in effect in its lowest structure, is missing. Reactions weren't searched for and no barrier was calculated, so a member with no remark on a lower product may be only metastable too. Members can also differ in their cell, as each one's coverage shows, and unlike surfaces in their slab's thickness and in how fully they're ended."], "members": [{"member": "bare rutile TiO₂(110)", "note": "0.9 per nm²; O bonded to the surface's Ti at 2.04 Å, hydrogen-bonded; the search also met a lower product of a reaction, at -2.32 eV in r²SCAN+rVV10", "r²SCAN+rVV10": -1.56, "rev-vdW-DF2": -1.36, "RPBE-D3": -1.13, "HSE06-D3": -1.55, "ωB97M-V": -1.5}, {"member": "bare anatase TiO₂(101)", "note": "0.9 per nm²; O bonded to the surface's Ti at 2.09 Å, hydrogen-bonded", "r²SCAN+rVV10": -1.37, "rev-vdW-DF2": -1.18, "RPBE-D3": -0.98, "HSE06-D3": -1.33, "ωB97M-V": -1.32}, {"member": "bare anatase TiO₂(001)", "note": "0.8 per nm²; O bonded to the surface's Ti at 1.79 Å, hydrogen-bonded, with 1 Ti–O bond of the slab opened; counted from a metastable form of the clean slab; the search also met a lower product of a reaction, at -2.86 eV in r²SCAN+rVV10", "r²SCAN+rVV10": -2.17, "rev-vdW-DF2": -1.86, "RPBE-D3": -1.52, "HSE06-D3": -2.28, "ωB97M-V": -2.08}, {"member": "bare tetragonal SrTiO₃(001), TiO₂-ended", "note": "0.8 per nm²; O bonded to the surface's Ti at 1.92 Å; the search also met a lower product of a reaction, at -2.35 eV in r²SCAN+rVV10", "r²SCAN+rVV10": -1.31, "rev-vdW-DF2": -1.0, "RPBE-D3": -0.74, "HSE06-D3": -1.37, "ωB97M-V": -1.37}, {"member": "bare tetragonal SrTiO₃(001), SrO-ended", "note": "0.8 per nm²; O bonded to the surface's Sr at 2.53 Å; the search also met a lower product of a reaction, at -2.62 eV in r²SCAN+rVV10", "r²SCAN+rVV10": -1.91, "rev-vdW-DF2": -1.67, "RPBE-D3": -1.49, "HSE06-D3": -1.94, "ωB97M-V": -1.93}], "agreement": {"margin": 0.05, "all methods": {"on_each_member's_sign": {"agree": 5, "disagree": 0}, "on_each_pair's_order": {"agree": 8, "disagree": 0, "too_close_to_tell": 2}}, "rev-vdW-DF2 against r²SCAN+rVV10": {"on_each_member's_sign": {"agree": 5, "disagree": 0}, "on_each_pair's_order": {"agree": 10, "disagree": 0}, "mean_difference": 0.25, "mean_absolute_difference_as_percent_of_the_mean_size": 15.0, "mean_absolute_difference_in_changes_between_members_as_percent_of_their_mean_size": 15.5}, "RPBE-D3 against r²SCAN+rVV10": {"on_each_member's_sign": {"agree": 5, "disagree": 0}, "on_each_pair's_order": {"agree": 9, "disagree": 0, "too_close_to_tell": 1}, "mean_difference": 0.492, "mean_absolute_difference_as_percent_of_the_mean_size": 29.6, "mean_absolute_difference_in_changes_between_members_as_percent_of_their_mean_size": 29.6}, "HSE06-D3 against r²SCAN+rVV10": {"on_each_member's_sign": {"agree": 5, "disagree": 0}, "on_each_pair's_order": {"agree": 9, "disagree": 0, "too_close_to_tell": 1}, "mean_difference": -0.03, "mean_absolute_difference_as_percent_of_the_mean_size": 3.0, "mean_absolute_difference_in_changes_between_members_as_percent_of_their_mean_size": 16.4}, "ωB97M-V against r²SCAN+rVV10": {"on_each_member's_sign": {"agree": 5, "disagree": 0}, "on_each_pair's_order": {"agree": 9, "disagree": 0, "too_close_to_tell": 1}, "mean_difference": 0.024, "mean_absolute_difference_as_percent_of_the_mean_size": 3.4, "mean_absolute_difference_in_changes_between_members_as_percent_of_their_mean_size": 16.8}}}]}